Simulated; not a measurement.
{"material": "F-43m AlAs(110) on I-42d MgGeP₂(101)", "family": "junctions of semiconductors and insulators", "design": {"substrate": "MgGeP2", "film": "AlAs", "fit": 1}, "method": "One abrupt interface between two stoichiometric slabs in vacuum, at 0 K, with the film strained to the substrate. Indices are on the axes of each space group's standard setting. Each crystal was relaxed beforehand in r²SCAN+rVV10 in VASP. The learned potential PET-MAD ranked its faces and endings, and with D3 chose the arrangement, and but for magnetic metals and some other magnets set the film's thinning and inner displacements and each slab's far face, which DFT holds as they are. r²SCAN+rVV10 in our DFT code (PAW, 480 eV, dipole correction) relaxed up to 6 Å on each side of the interface, and the same atoms of each slab alone, for up to three pairs of endings. The values are those of the pair with the highest work of separation less the cost of its two cuts, which is the potential's less what the bare slabs gain in DFT. Band edges are those of the unstrained bulk crystals in HSE06, plus any spin–orbit shift from r²SCAN in VASP, lined up by the atoms' potentials in each slab's middle, and followed to the interface along any field there.", "check_against_measurements": {"summary": "The valence offsets were compared with published measurements on 103 pairs, whatever face was measured, and the conduction offsets on 40, many of them derived from measured gaps. They were 0.91 and 0.93 eV off (root mean square). Half of the valence offsets were within 0.38 eV, but 19 missed by over 1 eV, and the worst by 3.9 eV. Sorted afterwards, those with a face that is said to be made neutral by a partly filled plane, or with a warning of a field, did no better than predicting no change, and those with a gap of over 6 eV were about 1.2 eV off. The work and the dipole are unchecked. About a fifth of the library was added after this comparison: most of its magnets, ordered alloys and semimetals, every crystal of over 24 atoms, and those with Pr, Nd or a noble gas.", "properties": {"valence offset": {"bar": "missed, with a mean error in a change of 0.92 eV, against a bar of 0.35 and 1.76 for predicting no change", "least_change_taken_as_resolved": "0.95 eV"}, "conduction offset": {"bar": "missed, with a mean error in a change of 0.70 eV, against a bar of 0.35 and 1.42 for predicting no change", "least_change_taken_as_resolved": "0.95 eV"}}}, "known_limit": "Our DFT code often warns that a k-mesh, which is shifted off Γ, lacks the crystal's symmetry. For 107 bulk crystals with that warning, the HSE06 gaps were within 0.1 eV of VASP's. Its effect on the slabs is untested.", "warnings": ["Nothing tests how far the two crystals would react in time, or whether this interface could be grown. Other faces, endings or oxygen contents can give very different values."], "caution": "Some of these results are doubtful; see the notes after them.", "substrate": {"formula": "MgGeP2", "space_group": "I-42d", "lattice_lengths_A": [5.746, 5.746, 10.588], "face": "(101)", "cells_in_the_ending": 2, "outer_planes_before_relaxing": "P, Mg₂ at 0.6 Å, P₂ at 1.4 Å, Ge₂ at 1.9 Å", "on_the_relaxed_bare_face": "each element's outermost atom lies at a depth of 0.0 Å for P, 0.7 Å for Mg and 1.4 Å for Ge", "hse06_gap_eV": 2.09, "r2scan_rvv10_gap_without_spin_orbit_coupling_eV": 1.67, "spin_orbit_coupling_included": true, "bare_ionisation_energy_eV": 5.21, "bare_electron_affinity_eV": 3.12}, "film": {"formula": "AlAs", "space_group": "F-43m", "lattice_lengths_A": [5.667, 5.667, 5.667], "face": "(110)", "cells_in_the_ending": 1, "outer_planes_before_relaxing": "AlAs, AlAs at 2.0 Å", "on_the_relaxed_bare_face": "each element's outermost atom lies at a depth of 0.0 Å for As and 0.7 Å for Al", "note": "The lattice lengths are the unstrained crystal's, and the bare levels the strained film's.", "hse06_gap_eV": 1.98, "r2scan_rvv10_gap_without_spin_orbit_coupling_eV": 1.76, "spin_orbit_coupling_included": true, "bare_ionisation_energy_eV": 5.79, "bare_electron_affinity_eV": 3.81}, "fit": "6 cells of AlAs(110) on 4 of MgGeP₂(101), with [001] along [010], in 138.4 Å² and 236 atoms; the film is strained by +1.4% and +0.2% in the plane and −0.4% along its normal", "values": {"valence_offset_eV": -0.02, "conduction_offset_eV": -0.13, "work_of_separation_J_per_m2": 0.92, "shortest_distance_across_A": 2.36, "interface_dipole_eV": 0.56, "alignment": "between types I and II, as the two valence edges are nearly level"}, "standard_errors": {}, "definitions": {"valence_offset_eV": "The film's valence edge less the substrate's.", "conduction_offset_eV": "The film's conduction edge less the substrate's.", "work_of_separation_J_per_m2": "The energy to part the interface into two relaxed slabs, with the film still strained.", "shortest_distance_across_A": "The shortest distance between an atom of the substrate and one of the film.", "interface_dipole_eV": "How far joining raises the film's levels against the substrate's, from where a common vacuum level puts them."}, "search": ["the learned potential PET-MAD, with D3's dispersion, relaxed 32 placings, and has a work of separation of 0.93 J/m² for this one", "MgGeP₂(101) is made neutral by a partly filled outer plane, and ends, before relaxing and in 2 cells of its face, in P, Mg₂ at 0.6 Å, P₂ at 1.4 Å, Ge₂ at 1.9 Å", "AlAs ends, before relaxing and in one cell of its face, in AlAs, AlAs at 2.0 Å"], "other_endings": [], "bonding": "shortest distance across 2.36 Å (Al–P, the film's atom first); contacts within 1.17 times their covalent radii and 0.7 Å of both atoms' shortest: Al–P 2.9 per nm² at 2.36–2.54 Å, As–P 0.7 per nm² at 2.37 Å, As–Mg 3.6 per nm² at 2.61–2.74 Å, Al–Ge 0.7 per nm² at 2.73 Å", "structure": {"cell_A": [[-11.491, 0.0, 0.0], [5.746, -12.046, 0.0], [0.0, 0.0, 50.4]], "symbols": "P Mg Mg P P Ge Ge P P Ge Ge P P Mg Mg P P Mg Mg P P Ge Ge P P Ge Ge P P Mg Mg P P Mg Mg P P Ge Ge P P Ge Ge P P Mg Mg P P Mg Mg P P Ge Ge P P Ge Ge P P Mg Mg P P Mg Mg P P Ge Ge P P Ge Ge P P Mg Mg P P Mg Mg P P Ge Ge P P Ge Ge P P Mg Mg P P Mg Mg P P Ge Ge P P Ge Ge P P Mg Mg P P Mg Mg P P Ge Ge P P Ge Ge P P Mg Mg P Al As Al As Al As Al As Al As Al As Al As Al As Al As Al As Al As Al As Al As Al As Al As Al As Al As Al As Al As Al As Al As Al As Al As Al As Al As Al As Al As Al As Al As Al As Al As Al As Al As Al As Al As Al As Al As Al As Al As Al As Al As Al As Al As Al As Al As Al As Al As Al As Al As Al As Al As Al As Al As Al As", "substrate_atoms": 128, "positions_from_the_learned_potential_A": [[-7.82, -3.91, 6.54], [-8.01, -1.38, 7.26], [-2.28, -1.8, 7.7], [-1.0, -10.96, 7.5], [4.36, -11.45, 7.57], [-2.8, -9.29, 7.86], [-6.0, -3.95, 8.18], [-4.69, -1.93, 8.62], [-1.45, -7.52, 8.73], [0.01, -12.0, 9.45], [-2.78, -5.7, 9.37], [-4.18, -9.93, 9.8], [1.39, -10.31, 10.08], [-0.05, -8.29, 10.69], [-2.93, -2.15, 10.71], [-7.06, -0.42, 11.32], [-1.19, -0.3, 11.27], [-2.87, -10.55, 11.97], [2.87, -10.55, 11.97], [-1.44, -8.62, 12.75], [-4.31, -2.59, 12.75], [-2.87, -6.85, 13.23], [-5.75, -0.83, 13.23], [1.26, -11.03, 13.86], [-4.48, -11.03, 13.86], [-0.0, -9.18, 14.49], [-2.87, -3.15, 14.49], [-1.44, -1.39, 14.97], [-7.18, -1.39, 14.97], [-2.87, -11.5, 15.76], [2.87, -11.5, 15.76], [-1.26, -9.66, 16.39], [-4.14, -3.63, 16.39], [-2.87, -7.81, 17.02], [-5.75, -1.78, 17.02], [-4.31, -11.9, 17.8], [1.44, -11.9, 17.8], [-2.87, -4.11, 18.28], [-0.0, -10.13, 18.28], [-7.36, -2.26, 18.91], [-1.61, -2.26, 18.91], [-8.62, -0.41, 19.54], [-2.87, -0.41, 19.54], [-4.31, -4.67, 20.02], [-1.44, -10.69, 20.02], [-2.8, -8.71, 20.78], [-5.82, -2.79, 20.86], [-9.95, -0.95, 21.46], [-4.19, -0.97, 21.44], [-2.92, -5.01, 22.13], [-0.04, -11.14, 22.07], [-4.13, -9.1, 22.84], [1.47, -9.11, 22.37], [-2.94, -1.4, 23.37], [-8.78, -1.37, 23.47], [-1.84, -11.5, 23.85], [3.94, -11.5, 23.79], [-2.96, -9.67, 24.79], [-5.67, -3.69, 24.67], [-4.51, -1.74, 25.21], [-0.87, -8.24, 25.05], [-2.02, -5.84, 25.89], [-0.42, -11.91, 25.79], [0.77, -9.64, 25.74], [0.8, -9.93, 6.54], [0.61, -7.4, 7.26], [-5.15, -7.82, 7.7], [1.87, -4.94, 7.5], [-4.26, -5.42, 7.57], [0.07, -3.27, 7.86], [2.61, -9.97, 8.18], [-7.56, -7.95, 8.62], [-10.07, -1.5, 8.73], [-8.61, -5.98, 9.45], [-5.65, -11.73, 9.37], [-1.3, -3.91, 9.8], [-7.23, -4.28, 10.08], [-8.66, -2.27, 10.69], [-5.8, -8.17, 10.71], [1.56, -6.45, 11.32], [-4.07, -6.32, 11.27], [0.0, -4.52, 11.97], [-5.75, -4.52, 11.97], [-10.06, -2.59, 12.75], [-7.18, -8.62, 12.75], [0.0, -0.83, 13.23], [2.87, -6.85, 13.23], [-7.36, -5.0, 13.86], [-1.61, -5.0, 13.86], [-8.62, -3.15, 14.49], [-5.75, -9.18, 14.49], [-4.31, -7.41, 14.97], [1.44, -7.41, 14.97], [0.0, -5.48, 15.76], [-5.75, -5.48, 15.76], [1.61, -3.63, 16.39], [4.48, -9.66, 16.39], [0.0, -1.78, 17.02], [2.87, -7.81, 17.02], [-1.44, -5.88, 17.8], [-7.18, -5.88, 17.8], [-5.75, -10.13, 18.28], [-8.62, -4.11, 18.28], [1.26, -8.29, 18.91], [-4.48, -8.29, 18.91], [-0.0, -6.44, 19.54], [-5.75, -6.44, 19.54], [4.31, -10.69, 20.02], [1.44, -4.67, 20.02], [-0.07, -2.79, 20.86], [3.07, -8.62, 20.61], [-1.26, -6.81, 21.45], [-6.91, -6.82, 21.49], [-5.68, -11.02, 22.09], [-8.58, -5.02, 22.06], [-1.45, -3.15, 22.97], [-7.23, -3.1, 23.01], [-5.62, -7.43, 23.34], [0.21, -7.37, 23.15], [1.42, -5.55, 23.99], [-4.3, -5.6, 24.19], [-0.2, -3.96, 24.87], [2.69, -9.57, 24.22], [-6.92, -8.41, 25.01], [-10.42, -1.88, 25.29], [-0.72, -0.03, 25.88], [-8.21, -6.39, 25.58], [-6.43, -4.82, 26.55], [-3.58, -9.7, 43.19], [3.33, -11.71, 43.86], [4.6, -11.71, 41.76], [-5.46, -9.71, 41.66], [-3.99, -9.71, 39.67], [3.2, -11.72, 39.7], [4.61, -11.72, 37.69], [-5.45, -9.71, 37.69], [-4.01, -9.71, 35.7], [3.17, -11.72, 35.7], [4.61, -11.72, 33.7], [-5.45, -9.71, 33.7], [-4.04, -9.74, 31.63], [3.22, -11.7, 31.67], [4.67, -11.72, 29.65], [-5.34, -9.75, 29.48], [-3.62, -9.67, 27.46], [3.22, -11.66, 27.7], [2.17, -9.7, 43.19], [-2.42, -11.71, 43.86], [-1.15, -11.71, 41.76], [0.29, -9.71, 41.66], [1.75, -9.71, 39.67], [-2.55, -11.72, 39.7], [-1.13, -11.72, 37.69], [0.3, -9.71, 37.69], [1.74, -9.71, 35.7], [-2.58, -11.72, 35.7], [-1.13, -11.72, 33.7], [0.3, -9.71, 33.7], [1.71, -9.72, 31.7], [-2.59, -11.74, 31.72], [-1.11, -11.77, 29.76], [0.18, -9.68, 29.74], [1.75, -9.63, 27.88], [-2.31, -11.77, 27.66], [-9.32, -1.67, 43.19], [-2.42, -3.68, 43.86], [-1.15, -3.68, 41.76], [0.29, -1.68, 41.66], [-9.74, -1.68, 39.67], [-2.55, -3.69, 39.7], [-1.13, -3.69, 37.69], [0.3, -1.68, 37.69], [-9.75, -1.68, 35.7], [-2.58, -3.69, 35.7], [-1.13, -3.69, 33.7], [0.3, -1.68, 33.7], [-9.82, -1.66, 31.65], [-2.56, -3.64, 31.72], [-1.21, -3.63, 29.66], [0.38, -1.72, 29.48], [-9.47, -1.71, 27.49], [-2.59, -3.84, 27.67], [-3.58, -1.67, 43.19], [-8.16, -3.68, 43.86], [-6.89, -3.68, 41.76], [-5.46, -1.68, 41.66], [-3.99, -1.68, 39.67], [-8.3, -3.69, 39.7], [-6.88, -3.69, 37.69], [-5.45, -1.68, 37.69], [-4.01, -1.68, 35.7], [-8.32, -3.69, 35.7], [-6.88, -3.69, 33.7], [-5.45, -1.68, 33.7], [-3.99, -1.64, 31.69], [-8.39, -3.65, 31.77], [-6.8, -3.6, 29.95], [-5.34, -1.66, 29.6], [-3.75, -1.75, 27.55], [-8.11, -3.77, 27.89], [2.17, -5.69, 43.19], [-2.42, -7.7, 43.86], [-1.15, -7.7, 41.76], [0.29, -5.69, 41.66], [1.75, -5.69, 39.67], [-2.55, -7.7, 39.7], [-1.13, -7.71, 37.69], [0.3, -5.7, 37.69], [1.74, -5.7, 35.7], [-2.58, -7.71, 35.7], [-1.13, -7.71, 33.7], [0.3, -5.7, 33.7], [1.75, -5.72, 31.76], [-2.6, -7.73, 31.75], [-1.3, -7.67, 29.69], [0.13, -5.66, 29.87], [2.03, -5.72, 28.49], [-2.86, -7.41, 27.81], [-3.58, -5.69, 43.19], [3.33, -7.7, 43.86], [-6.89, -7.7, 41.76], [-5.46, -5.69, 41.66], [-3.99, -5.69, 39.67], [3.2, -7.7, 39.7], [-6.88, -7.71, 37.69], [-5.45, -5.7, 37.69], [-4.01, -5.7, 35.7], [3.17, -7.71, 35.7], [-6.88, -7.71, 33.7], [-5.45, -5.7, 33.7], [-3.94, -5.68, 31.8], [3.18, -7.74, 31.72], [-6.81, -7.77, 29.77], [-5.58, -5.68, 30.03], [-4.41, -5.43, 27.98], [3.15, -7.67, 27.9]], "relaxed_positions_A": [[-7.82, -3.91, 6.54], [-8.01, -1.38, 7.26], [-2.28, -1.8, 7.7], [-1.0, -10.96, 7.5], [4.36, -11.45, 7.57], [-2.8, -9.29, 7.86], [-6.0, -3.95, 8.18], [-4.69, -1.93, 8.62], [-1.45, -7.52, 8.73], [0.01, -12.0, 9.45], [-2.78, -5.7, 9.37], [-4.18, -9.93, 9.8], [1.39, -10.31, 10.08], [-0.05, -8.29, 10.69], [-2.93, -2.15, 10.71], [-7.06, -0.42, 11.32], [-1.19, -0.3, 11.27], [-2.87, -10.55, 11.97], [2.87, -10.55, 11.97], [-1.44, -8.62, 12.75], [-4.31, -2.59, 12.75], [-2.87, -6.85, 13.23], [-5.75, -0.83, 13.23], [1.26, -11.03, 13.86], [-4.48, -11.03, 13.86], [0.0, -9.18, 14.49], [-2.87, -3.15, 14.49], [-1.44, -1.39, 14.97], [-7.18, -1.39, 14.97], [-2.87, -11.5, 15.76], [2.87, -11.5, 15.76], [-1.26, -9.66, 16.39], [-4.14, -3.63, 16.39], [-2.87, -7.81, 17.02], [-5.75, -1.78, 17.02], [-4.31, -11.9, 17.8], [1.44, -11.9, 17.8], [-2.87, -4.11, 18.28], [0.0, -10.13, 18.28], [-7.36, -2.26, 18.91], [-1.61, -2.26, 18.91], [-8.62, -0.41, 19.54], [-2.87, -0.41, 19.54], [-4.31, -4.67, 20.02], [-1.44, -10.69, 20.02], [-2.79, -8.71, 20.76], [-5.83, -2.79, 20.86], [-9.95, -0.95, 21.46], [-4.2, -0.96, 21.44], [-2.92, -5.02, 22.12], [-0.05, -11.14, 22.07], [-4.11, -9.1, 22.83], [1.48, -9.13, 22.37], [-2.93, -1.4, 23.36], [-8.79, -1.37, 23.48], [-1.84, -11.5, 23.85], [3.95, -11.5, 23.79], [-2.98, -9.68, 24.79], [-5.67, -3.7, 24.67], [-4.5, -1.75, 25.21], [-0.87, -8.26, 25.07], [-2.0, -5.82, 25.9], [-0.42, -11.94, 25.79], [0.77, -9.66, 25.72], [0.8, -9.93, 6.54], [0.61, -7.4, 7.26], [-5.15, -7.82, 7.7], [1.87, -4.94, 7.5], [-4.26, -5.42, 7.57], [0.07, -3.27, 7.86], [2.61, -9.97, 8.18], [-7.56, -7.95, 8.62], [-10.07, -1.5, 8.73], [-8.61, -5.98, 9.45], [-5.65, -11.73, 9.37], [-1.3, -3.91, 9.8], [-7.23, -4.28, 10.08], [-8.66, -2.27, 10.69], [-5.8, -8.17, 10.71], [1.56, -6.45, 11.32], [-4.07, -6.32, 11.27], [0.0, -4.52, 11.97], [-5.75, -4.52, 11.97], [-10.06, -2.59, 12.75], [-7.18, -8.62, 12.75], [0.0, -0.83, 13.23], [2.87, -6.85, 13.23], [-7.36, -5.0, 13.86], [-1.61, -5.0, 13.86], [-8.62, -3.15, 14.49], [-5.75, -9.18, 14.49], [-4.31, -7.41, 14.97], [1.44, -7.41, 14.97], [0.0, -5.48, 15.76], [-5.75, -5.48, 15.76], [1.61, -3.63, 16.39], [4.48, -9.66, 16.39], [0.0, -1.78, 17.02], [2.87, -7.81, 17.02], [-1.44, -5.88, 17.8], [-7.18, -5.88, 17.8], [-5.75, -10.13, 18.28], [-8.62, -4.11, 18.28], [1.26, -8.29, 18.91], [-4.48, -8.29, 18.91], [0.0, -6.44, 19.54], [-5.75, -6.44, 19.54], [4.31, -10.69, 20.02], [1.44, -4.67, 20.02], [-0.07, -2.78, 20.85], [3.08, -8.61, 20.6], [-1.26, -6.82, 21.46], [-6.91, -6.81, 21.49], [-5.68, -11.01, 22.08], [-8.59, -5.02, 22.06], [-1.45, -3.14, 22.94], [-7.23, -3.1, 23.02], [-5.62, -7.44, 23.33], [0.21, -7.4, 23.15], [1.43, -5.58, 23.99], [-4.31, -5.61, 24.19], [-0.2, -3.97, 24.83], [2.71, -9.59, 24.22], [-6.93, -8.39, 25.0], [-10.42, -1.9, 25.29], [-0.71, -0.06, 25.88], [-8.2, -6.37, 25.56], [-6.43, -4.8, 26.56], [-3.58, -9.7, 43.2], [3.32, -11.71, 43.87], [4.59, -11.71, 41.78], [-5.47, -9.7, 41.67], [-4.0, -9.7, 39.68], [3.19, -11.71, 39.71], [4.6, -11.72, 37.7], [-5.46, -9.71, 37.7], [-4.01, -9.71, 35.71], [3.16, -11.71, 35.71], [4.6, -11.72, 33.72], [-5.46, -9.71, 33.72], [-4.05, -9.73, 31.64], [3.21, -11.7, 31.68], [4.66, -11.72, 29.65], [-5.34, -9.74, 29.48], [-3.64, -9.67, 27.44], [3.21, -11.66, 27.7], [2.16, -9.7, 43.2], [-2.42, -11.71, 43.87], [-1.15, -11.71, 41.78], [0.28, -9.7, 41.67], [1.75, -9.7, 39.68], [-2.56, -11.71, 39.71], [-1.14, -11.72, 37.7], [0.29, -9.71, 37.7], [1.73, -9.71, 35.71], [-2.58, -11.71, 35.71], [-1.14, -11.72, 33.72], [0.29, -9.71, 33.72], [1.71, -9.72, 31.71], [-2.6, -11.73, 31.73], [-1.13, -11.76, 29.76], [0.19, -9.68, 29.74], [1.75, -9.62, 27.87], [-2.32, -11.76, 27.66], [-9.33, -1.67, 43.2], [-2.42, -3.68, 43.87], [-1.15, -3.68, 41.78], [0.28, -1.67, 41.67], [-9.74, -1.67, 39.68], [-2.56, -3.68, 39.71], [-1.14, -3.68, 37.7], [0.29, -1.68, 37.7], [-9.76, -1.68, 35.71], [-2.58, -3.68, 35.71], [-1.14, -3.68, 33.72], [0.29, -1.68, 33.72], [-9.82, -1.65, 31.66], [-2.57, -3.64, 31.73], [-1.21, -3.63, 29.68], [0.38, -1.72, 29.49], [-9.47, -1.71, 27.49], [-2.58, -3.83, 27.69], [-3.58, -1.67, 43.2], [-8.17, -3.68, 43.87], [-6.9, -3.68, 41.78], [-5.47, -1.67, 41.67], [-4.0, -1.67, 39.68], [-8.3, -3.68, 39.71], [-6.89, -3.68, 37.7], [-5.46, -1.68, 37.7], [-4.01, -1.68, 35.71], [-8.33, -3.68, 35.71], [-6.89, -3.68, 33.72], [-5.46, -1.68, 33.72], [-4.0, -1.64, 31.69], [-8.4, -3.65, 31.79], [-6.82, -3.6, 29.95], [-5.35, -1.66, 29.59], [-3.75, -1.75, 27.55], [-8.12, -3.78, 27.88], [2.16, -5.68, 43.2], [-2.42, -7.69, 43.87], [-1.15, -7.69, 41.78], [0.28, -5.69, 41.67], [1.75, -5.69, 39.68], [-2.56, -7.7, 39.71], [-1.14, -7.7, 37.7], [0.29, -5.69, 37.7], [1.73, -5.69, 35.71], [-2.58, -7.7, 35.71], [-1.14, -7.7, 33.72], [0.29, -5.69, 33.72], [1.75, -5.72, 31.77], [-2.6, -7.73, 31.76], [-1.31, -7.67, 29.69], [0.13, -5.67, 29.87], [2.02, -5.73, 28.48], [-2.87, -7.4, 27.8], [-3.58, -5.68, 43.2], [3.32, -7.69, 43.87], [-6.9, -7.69, 41.78], [-5.47, -5.69, 41.67], [-4.0, -5.69, 39.68], [3.19, -7.7, 39.71], [-6.89, -7.7, 37.7], [-5.46, -5.69, 37.7], [-4.01, -5.69, 35.71], [3.16, -7.7, 35.71], [-6.89, -7.7, 33.72], [-5.46, -5.69, 33.72], [-3.94, -5.68, 31.8], [3.17, -7.75, 31.74], [-6.82, -7.76, 29.78], [-5.58, -5.67, 30.03], [-4.41, -5.43, 27.97], [3.16, -7.67, 27.89]], "largest_force_eV_per_A": 0.03}, "notes_on_the_results": {"warnings": ["MgGeP₂'s bare levels, and so the dipole, are those of its partly filled plane, and may be far from a real surface's. So may the line-up, where the crystals hardly bond.", "The joined cell has rearranged, moving an atom of P in MgGeP₂ by 1.3 Å, and another search could end elsewhere.", "Alone, the slab of MgGeP₂ has rearranged, moving an atom of P by 1.3 Å. Its bare levels are that slab's, and the work is measured against it."]}, "run_times": ["structure search with the learned potential PET-MAD and D3 (236 atoms): 775 s on 16 vCPUs (AMD EPYC).", "r²SCAN+rVV10 potentials and edges of a bulk crystal in our DFT code, 2 runs (2 to 8 atoms): 4 to 5 s each on 16 vCPUs (AMD EPYC).", "HSE06 band edges of a bulk crystal in our DFT code, 2 runs (2 to 8 atoms): 6 to 10 s each on 16 vCPUs (AMD EPYC).", "r²SCAN+rVV10 relaxation of a slab in our DFT code, 3 runs (108 to 236 atoms): 96 to 556 s each on 16 vCPUs (AMD EPYC, Intel Xeon).", "r²SCAN+rVV10 single point of a slab in our DFT code, 3 runs (108 to 236 atoms): 50 to 188 s each on 16 vCPUs (AMD EPYC)."]}